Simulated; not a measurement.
{"formula": "BaAu2O2", "space_group": "I4_1/amd", "property": "band gap", "method": {"name": "HSE06, without phonons or spin–orbit coupling, but for the values that name the coupling", "program": "dft", "known_error": "In our tests on 150 semiconductors to which it gave 1 to 4 eV, HSE06 missed the measured gap by 0.3 eV on average, and was up to about 1 eV too narrow in ionic ones."}, "notes": ["The change that spin–orbit coupling makes to the gap is from HSE06 made self-consistent with it.", "In our tests on 16 gaps under 4 eV, HSE06 with the coupling was 0.2 eV narrower than measured on average, and it can be 1 eV narrower in an ionic crystal."], "values": {"band_gap_eV": 2.62, "gap_type": "direct", "valence_top_at": "Γ", "conduction_bottom_at": "Γ", "least_direct_gap_eV": 2.62, "band_gap_with_spin_orbit_eV": 2.08, "least_direct_gap_with_spin_orbit_eV": 2.08}, "structure": {"origin_choice": 2, "cell": {"a": 6.009, "c": 10.61}, "sites": [["Ba", "4a", 0, 0.75, 0.125], ["Au", "8d", 0, 0, 0.5], ["O", "8e", 0, 0.25, 0.121]], "relaxed_in": "r²SCAN", "starting_structure": "a guess, made by putting other elements into another crystal's structure, and relaxing or resizing it with learned potentials"}, "ground_state": {"method": "r²SCAN", "program": "dft", "energy_above_hull_meV_per_atom": 77, "band_gap_eV": 1.97, "band_gap_with_spin_orbit_eV": 1.54, "magnetic_order": "none"}, "run_times": {"this_property": ["HSE06 single point with band energies (10 atoms, 75 k-points, bands at 2 k-points): 18 s on 16 vCPUs (Intel Xeon).", "HSE06 single point (10 atoms, 16 k-points): 4 s on 16 vCPUs (AMD EPYC).", "HSE06+SOC single point (10 atoms, 16 k-points): 31 s on 16 vCPUs (Intel Xeon).", "Together these used 14 vCPU-minutes."]}}